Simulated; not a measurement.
{"formula": "Ca3Pd2In2", "space_group": "Pbcm", "property": "plasma frequency and Fermi velocity", "method": {"name": "r²SCAN", "program": "The DFT code and BoltzTraP2 26.3.1", "known_error": "In our tests on 28 metals, its plasma frequencies missed the measured ones by 13% in the median and were mostly too high, most of all in the magnets Fe and FeSn, at 1.7 and 2.6 times the measured."}, "notes": ["BoltzTraP2 interpolated the bands from 2660 irreducible k-points. The sums over the Fermi surface are at 300 K, without spin–orbit coupling. The plasma frequency is Drude's, unscreened. All electrons are taken to have one mean free path λ, which isn't calculated. Correlations that make electrons heavier are left out."], "structure": {"cell": {"a": 5.947, "b": 8.214, "c": 14.381}, "sites": [["Ca", "4d", 0.1257, 0.2467, 0.25], ["Ca", "8e", 0.3471, 0.6029, 0.095], ["Pd", "8e", 0.1332, 0.5388, 0.5922], ["In", "4c", 0.1491, 0.25, 0], ["In", "4d", 0.371, 0.8996, 0.25]], "relaxed_in": "r²SCAN", "starting_structure": "a guess, made by putting other elements into another crystal's structure, and relaxing or resizing it with learned potentials"}, "values": {"plasma_frequency_eV": 2.36, "rms_fermi_velocity_1e5_m_per_s": 3.6, "resistivity_times_mean_free_path_1e-16_ohm_m2": 35.0, "lowest_plasma_frequency_eV": 1.76, "highest_plasma_frequency_eV": 3.0, "resistivity_times_mean_free_path_along_best_axis_1e-16_ohm_m2": 23.1, "resistivity_times_mean_free_path_along_worst_axis_1e-16_ohm_m2": 55.1}, "ground_state": {"method": "r²SCAN", "program": "dft", "energy_above_hull_meV_per_atom": 0, "magnetic_order": "none"}, "notes_on_the_results": {"notes": ["The plasma frequency is 3.00 eV along b, 2.13 along c and 1.76 along a, with a root mean square of 2.36. On their own k-mesh, these sums have 0.41 states per eV and atom at the Fermi level.", "The resistivity times λ is 23.1 × 10⁻¹⁶ Ω m² along b, 41.3 along c and 55.1 along a, with a harmonic mean of 35.0."]}, "run_times": {"this_property": ["r²SCAN single point with band energies, 15 runs (28 atoms, 105 k-points): from 44 s (bands at 156 k-points) to 8.2 min (bands at 320 k-points) on 16 vCPUs, summing to 44 min.", "BoltzTraP2, band interpolation and Boltzmann transport, 6 runs (28 atoms, 10 bands): from 2 s (30 irreducible k-points) to 47 s (2,660 irreducible k-points) on 4 vCPUs (AMD EPYC), summing to 62 s.", "Together these used 12 vCPU-hours."]}}